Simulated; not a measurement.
{"formula": "Y3AlSi3", "space_group": "Cmcm", "property": "plasma frequency and Fermi velocity", "method": {"name": "r²SCAN", "program": "The DFT code and BoltzTraP2 26.3.1", "known_error": "In our tests on 28 metals, its plasma frequencies missed the measured ones by 13% in the median and were mostly too high, most of all in the magnets Fe and FeSn, at 1.7 and 2.6 times the measured."}, "notes": ["BoltzTraP2 interpolated the bands from 949 irreducible k-points. The sums over the Fermi surface are at 300 K, without spin–orbit coupling. The plasma frequency is Drude's, unscreened. All electrons are taken to have one mean free path λ, which isn't calculated. Correlations that make electrons heavier are left out."], "structure": {"cell": {"a": 4.123, "b": 10.492, "c": 13.435}, "sites": [["Y", "4c", 0, 0.0075, 0.25], ["Y", "8f", 0, 0.2971, 0.101], ["Al", "4a", 0, 0, 0], ["Si", "4c", 0, 0.724, 0.25], ["Si", "8f", 0, 0.4124, 0.6036]], "relaxed_in": "r²SCAN", "starting_structure": "a guess, made by putting other elements into another crystal's structure, and relaxing or resizing it with learned potentials"}, "values": {"plasma_frequency_eV": 2.92, "rms_fermi_velocity_1e5_m_per_s": 3.88, "resistivity_times_mean_free_path_1e-16_ohm_m2": 23.9, "lowest_plasma_frequency_eV": 2.63, "highest_plasma_frequency_eV": 3.35, "resistivity_times_mean_free_path_along_best_axis_1e-16_ohm_m2": 18.2, "resistivity_times_mean_free_path_along_worst_axis_1e-16_ohm_m2": 30.1}, "ground_state": {"method": "r²SCAN", "program": "dft", "energy_above_hull_meV_per_atom": 0, "magnetic_order": "none"}, "notes_on_the_results": {"notes": ["The plasma frequency is 3.35 eV along c, 2.73 along a and 2.63 along b, with a root mean square of 2.92. On their own k-mesh, these sums have 0.45 states per eV and atom at the Fermi level.", "The resistivity times λ is 18.2 × 10⁻¹⁶ Ω m² along c, 26.8 along a and 30.1 along b, with a harmonic mean of 23.9."]}, "run_times": {"this_property": ["r²SCAN single point with band energies, 7 runs (14 atoms, 160 k-points): from 7 s (bands at 60 k-points) to 21 s (bands at 949 k-points) on 16 vCPUs (AMD EPYC), summing to 1.8 min.", "BoltzTraP2, band interpolation and Boltzmann transport, 4 runs (14 atoms, 6 bands): from 3 s (60 irreducible k-points) to 6 s (949 irreducible k-points) on 4 vCPUs (AMD EPYC), summing to 17 s.", "Together these used 29 vCPU-minutes."]}}